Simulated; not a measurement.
{"material": "P-4m2 AlInAs₂(100) [zincblende (110)] on P4₂/mnm TiO₂(110)", "family": "junctions of semiconductors and insulators", "design": {"substrate": "TiO2", "film": "AlInAs2", "fit": 1}, "method": "One abrupt interface between two stoichiometric slabs in vacuum, at 0 K, with the film strained to the substrate. Indices are on the axes of each space group's standard setting. Each crystal was relaxed beforehand in r²SCAN+rVV10 in VASP. The learned potential PET-MAD ranked its faces and endings, and with D3 chose the arrangement, and but for magnetic metals and some other magnets set the film's thinning and inner displacements and each slab's far face, which DFT holds as they are. r²SCAN+rVV10 in our DFT code (PAW, 480 eV, dipole correction) relaxed up to 6 Å on each side of the interface, and the same atoms of each slab alone, for up to three pairs of endings. The values are those of the pair with the highest work of separation less the cost of its two cuts, which is the potential's less what the bare slabs gain in DFT. Band edges are those of the unstrained bulk crystals in HSE06, plus any spin–orbit shift from r²SCAN in VASP, lined up by the atoms' potentials in each slab's middle, and followed to the interface along any field there.", "check_against_measurements": {"summary": "The valence offsets were compared with published measurements on 103 pairs, whatever face was measured, and the conduction offsets on 40, many of them derived from measured gaps. They were 0.91 and 0.93 eV off (root mean square). Half of the valence offsets were within 0.38 eV, but 19 missed by over 1 eV, and the worst by 3.9 eV. Sorted afterwards, those with a face that is said to be made neutral by a partly filled plane, or with a warning of a field, did no better than predicting no change, and those with a gap of over 6 eV were about 1.2 eV off. The work and the dipole are unchecked. About a fifth of the library was added after this comparison: most of its magnets, ordered alloys and semimetals, every crystal of over 24 atoms, and those with Pr, Nd or a noble gas.", "properties": {"valence offset": {"bar": "missed, with a mean error in a change of 0.92 eV, against a bar of 0.35 and 1.76 for predicting no change", "least_change_taken_as_resolved": "0.95 eV"}, "conduction offset": {"bar": "missed, with a mean error in a change of 0.70 eV, against a bar of 0.35 and 1.42 for predicting no change", "least_change_taken_as_resolved": "0.95 eV"}}}, "warnings": ["Under this face, AlInAs₂'s ordered cell has planes with unlike shares of In and Al, where a random alloy's are alike. So its bare levels and the values belong to this ordering and ending, and needn't be the alloy's.", "AlInAs₂ is a small ordered cell, which stands for a crystal whose mixed atoms are usually disordered. Its gap and band edges may differ from a random one's by a few tenths of an eV.", "Nothing tests how far the two crystals would react in time, or whether this interface could be grown. Other faces, endings or oxygen contents can give very different values."], "caution": "Some of these results are doubtful; see the notes after them.", "substrate": {"formula": "TiO2", "space_group": "P4_2/mnm", "lattice_lengths_A": [4.587, 4.587, 2.957], "face": "(110)", "cells_in_the_ending": 1, "outer_planes_before_relaxing": "O, Ti₂O₂ at 1.3 Å, O at 2.5 Å", "on_the_relaxed_bare_face": "each element's outermost atom lies at a depth of 0.0 Å for O and 1.1 Å for Ti", "hse06_gap_eV": 3.37, "r2scan_rvv10_gap_without_spin_orbit_coupling_eV": 2.21, "spin_orbit_coupling_included": false, "bare_ionisation_energy_eV": 8.06, "bare_electron_affinity_eV": 4.69}, "film": {"formula": "AlInAs2", "space_group": "P-4m2", "lattice_lengths_A": [4.14, 4.14, 5.898], "face": "(100)", "cells_in_the_ending": 1, "outer_planes_before_relaxing": "AlAs, InAs at 2.1 Å", "on_the_relaxed_bare_face": "each element's outermost atom lies at a depth of 0.0 Å for As, 0.7 Å for Al and 2.2 Å for In", "note": "The lattice lengths are the unstrained crystal's, and the bare levels the strained film's.", "hse06_gap_eV": 1.4, "r2scan_rvv10_gap_without_spin_orbit_coupling_eV": 1.22, "spin_orbit_coupling_included": true, "bare_ionisation_energy_eV": 5.53, "bare_electron_affinity_eV": 4.13}, "fit": "3 cells of AlInAs₂(100) on 4 of TiO₂(110), with [001] along [001], in 76.7 Å² and 216 atoms; the film is strained by +4.5% and +0.3% in the plane and −1.1% along its normal", "values": {"valence_offset_eV": 2.2, "conduction_offset_eV": 0.23, "work_of_separation_J_per_m2": 0.7, "shortest_distance_across_A": 1.79, "interface_dipole_eV": -0.33, "alignment": "staggered (type II), with the lower conduction edge in TiO₂ and the higher valence edge in AlInAs₂"}, "standard_errors": {"valence_offset_eV": 0.06, "conduction_offset_eV": 0.06, "interface_dipole_eV": 0.06}, "definitions": {"valence_offset_eV": "The film's valence edge less the substrate's.", "conduction_offset_eV": "The film's conduction edge less the substrate's.", "work_of_separation_J_per_m2": "The energy to part the interface into two relaxed slabs, with the film still strained.", "shortest_distance_across_A": "The shortest distance between an atom of the substrate and one of the film.", "interface_dipole_eV": "How far joining raises the film's levels against the substrate's, from where a common vacuum level puts them.", "standard_errors": "Rough allowances for tied endings, a field in a slab, charge in r²SCAN's bands or a semimetal's gap on the k-mesh. They aren't statistical, and leave out the method's own error."}, "search": ["the learned potential PET-MAD, with D3's dispersion, relaxed 32 placings of 2 pairs of endings, and has a work of separation of 0.95 J/m² for this one", "TiO₂ ends, before relaxing and in one cell of its face, in O, Ti₂O₂ at 1.3 Å, O at 2.5 Å", "AlInAs₂ ends, before relaxing and in one cell of its face, in AlAs, InAs at 2.1 Å", "AlInAs₂'s indices are on its ordered cell's axes, and its (100) is the (110) face of its parent zincblende"], "other_endings": ["in the same DFT with AlInAs₂ ending in InAs, AlAs at 2.1 Å, which ranks 0.44 J/m² behind: valence offset +1.66 eV, conduction offset −0.31 eV, dipole −1.01 eV and work of separation 0.26 J/m², with a bare ionisation energy of 5.39 eV for AlInAs₂ and As–O nearest across (its joined cell's furthest atom, of In, moved 0.40 Å; less sure, for a field in a slab and next to no gap in the joined cell)"], "bonding": "shortest distance across 1.79 Å (Al–O, the film's atom first); contacts within 1.17 times their covalent radii and 0.7 Å of both atoms' shortest: Al–O 3.9 per nm² at 1.79–1.89 Å, As–O 1.3 per nm² at 1.84 Å, As–Ti 2.6 per nm² at 2.73–2.90 Å", "structure": {"cell_A": [[5.915, 0.0, 0.0], [0.0, 12.975, 0.0], [0.0, 0.0, 56.0]], "symbols": "O Ti Ti O O O O Ti Ti O O O O Ti Ti O O O O Ti Ti O O O O Ti Ti O O O O Ti Ti O O O O Ti Ti O O O O Ti Ti O O O O Ti Ti O O O O Ti Ti O O O O Ti Ti O O O O Ti Ti O O O O Ti Ti O O O O Ti Ti O O O O Ti Ti O O O O Ti Ti O O O O Ti Ti O O O O Ti Ti O O O O Ti Ti O O O O Ti Ti O O O O Ti Ti O O O O Ti Ti O O O O Ti Ti O O O O Ti Ti O O O In As Al As In As Al As In As Al As In As Al As In As Al As In As Al As In As Al As In As Al As In As Al As In As Al As In As Al As In As Al As In As Al As In As Al As In As Al As In As Al As In As Al As In As Al As", "substrate_atoms": 144, "positions_from_the_learned_potential_A": [[0.01, 12.97, 6.57], [0.0, 3.24, 8.03], [1.5, 0.0, 7.64], [1.48, 2.03, 7.7], [1.48, 4.46, 7.71], [0.0, 0.0, 9.11], [0.0, 3.24, 9.83], [0.01, 12.97, 10.96], [1.48, 3.24, 11.18], [1.48, 5.19, 11.07], [1.48, 1.3, 11.07], [0.0, 3.24, 12.36], [0.0, 0.0, 13.06], [0.0, 3.24, 14.33], [1.48, 0.0, 14.33], [1.48, 1.97, 14.33], [1.48, 4.51, 14.33], [0.0, 0.0, 15.6], [0.0, 3.24, 16.31], [0.0, 0.0, 17.58], [1.48, 3.24, 17.58], [1.48, 5.22, 17.58], [1.48, 1.27, 17.58], [0.0, 3.24, 18.85], [0.0, 0.0, 19.55], [0.02, 3.22, 20.78], [1.55, 12.98, 20.81], [1.47, 1.95, 20.8], [1.48, 4.52, 20.79], [0.01, 12.91, 22.09], [0.11, 3.25, 22.76], [5.9, 12.97, 23.87], [1.48, 3.28, 24.28], [1.41, 5.26, 24.18], [1.41, 1.27, 24.2], [5.77, 3.31, 25.29], [0.01, 6.48, 6.57], [0.0, 9.73, 8.03], [1.5, 6.49, 7.64], [1.48, 8.51, 7.7], [1.48, 10.95, 7.71], [0.0, 6.49, 9.11], [0.0, 9.73, 9.83], [0.01, 6.49, 10.96], [1.48, 9.73, 11.18], [1.48, 11.67, 11.07], [1.48, 7.79, 11.07], [0.0, 9.73, 12.36], [0.0, 6.49, 13.06], [0.0, 9.73, 14.33], [1.48, 6.49, 14.33], [1.48, 8.46, 14.33], [1.48, 11.0, 14.33], [0.0, 6.49, 15.6], [0.0, 9.73, 16.31], [0.0, 6.49, 17.58], [1.48, 9.73, 17.58], [1.48, 11.71, 17.58], [1.48, 7.76, 17.58], [0.0, 9.73, 18.85], [0.0, 6.49, 19.55], [5.91, 9.74, 20.77], [1.51, 6.46, 20.75], [1.46, 8.48, 20.85], [1.47, 11.0, 20.84], [0.02, 6.54, 22.04], [5.91, 9.81, 22.94], [5.87, 6.49, 23.81], [1.33, 9.71, 24.34], [1.44, 11.75, 24.37], [1.49, 7.73, 24.2], [5.88, 9.37, 25.58], [2.97, 12.97, 6.57], [2.96, 3.24, 8.03], [4.45, 0.0, 7.64], [4.44, 2.03, 7.7], [4.44, 4.46, 7.71], [2.96, 0.0, 9.11], [2.96, 3.24, 9.83], [2.97, 12.97, 10.96], [4.44, 3.24, 11.18], [4.44, 5.19, 11.07], [4.44, 1.3, 11.07], [2.96, 3.24, 12.36], [2.96, 0.0, 13.06], [2.96, 3.24, 14.33], [4.44, 0.0, 14.33], [4.44, 1.97, 14.33], [4.44, 4.51, 14.33], [2.96, 0.0, 15.6], [2.96, 3.24, 16.31], [2.96, 0.0, 17.58], [4.44, 3.24, 17.58], [4.44, 5.22, 17.58], [4.44, 1.27, 17.58], [2.96, 3.24, 18.85], [2.96, 0.0, 19.55], [2.95, 3.25, 20.77], [4.45, 12.96, 20.72], [4.43, 1.96, 20.88], [4.44, 4.51, 20.86], [2.92, 12.95, 22.15], [2.84, 3.24, 22.76], [2.92, 0.06, 24.11], [4.43, 3.25, 23.71], [4.49, 5.23, 23.87], [4.46, 1.28, 23.97], [3.09, 3.39, 25.24], [2.97, 6.48, 6.57], [2.96, 9.73, 8.03], [4.45, 6.49, 7.64], [4.44, 8.51, 7.7], [4.44, 10.95, 7.71], [2.96, 6.49, 9.11], [2.96, 9.73, 9.83], [2.97, 6.49, 10.96], [4.44, 9.73, 11.18], [4.44, 11.67, 11.07], [4.44, 7.79, 11.07], [2.96, 9.73, 12.36], [2.96, 6.49, 13.06], [2.96, 9.73, 14.33], [4.44, 6.49, 14.33], [4.44, 8.46, 14.33], [4.44, 11.0, 14.33], [2.96, 6.49, 15.6], [2.96, 9.73, 16.31], [2.96, 6.49, 17.58], [4.44, 9.73, 17.58], [4.44, 11.71, 17.58], [4.44, 7.76, 17.58], [2.96, 9.73, 18.85], [2.96, 6.49, 19.55], [2.94, 9.71, 20.79], [4.4, 6.48, 20.76], [4.43, 8.47, 20.88], [4.43, 11.01, 20.86], [2.94, 6.49, 22.07], [2.89, 9.76, 22.88], [2.92, 6.47, 24.07], [4.32, 9.75, 23.97], [4.45, 11.75, 24.34], [4.43, 7.76, 24.12], [2.95, 9.78, 25.43], [1.46, 10.06, 48.8], [0.13, 12.22, 49.43], [4.85, 12.22, 47.28], [3.55, 10.06, 47.24], [1.88, 10.06, 45.15], [0.31, 12.23, 45.19], [4.85, 12.23, 43.13], [3.54, 10.06, 43.13], [1.89, 10.07, 41.08], [0.33, 12.23, 41.08], [4.85, 12.23, 39.04], [3.54, 10.06, 39.03], [1.89, 10.07, 36.99], [0.33, 12.23, 36.99], [4.85, 12.23, 34.94], [3.54, 10.06, 34.94], [1.89, 10.07, 32.89], [0.33, 12.23, 32.89], [4.79, 12.3, 30.93], [3.61, 10.06, 30.87], [1.66, 9.99, 29.12], [0.41, 12.26, 29.02], [4.51, 12.16, 27.51], [3.44, 9.98, 27.21], [1.46, 1.41, 48.8], [0.13, 3.57, 49.43], [4.85, 3.57, 47.28], [3.55, 1.41, 47.24], [1.88, 1.41, 45.15], [0.31, 3.58, 45.19], [4.85, 3.58, 43.13], [3.54, 1.41, 43.13], [1.89, 1.42, 41.08], [0.33, 3.58, 41.08], [4.85, 3.58, 39.04], [3.54, 1.41, 39.03], [1.89, 1.42, 36.99], [0.33, 3.58, 36.99], [4.85, 3.58, 34.94], [3.54, 1.41, 34.94], [1.89, 1.42, 32.89], [0.33, 3.58, 32.89], [4.92, 3.6, 30.78], [3.51, 1.48, 30.81], [1.84, 1.52, 28.74], [0.24, 3.63, 28.62], [4.5, 3.54, 26.53], [3.46, 1.1, 26.73], [1.46, 5.74, 48.8], [0.13, 7.9, 49.43], [4.85, 7.9, 47.28], [3.55, 5.74, 47.24], [1.88, 5.74, 45.15], [0.31, 7.9, 45.19], [4.85, 7.9, 43.13], [3.54, 5.74, 43.13], [1.89, 5.74, 41.08], [0.33, 7.91, 41.08], [4.85, 7.9, 39.04], [3.54, 5.74, 39.03], [1.89, 5.74, 36.99], [0.33, 7.91, 36.99], [4.85, 7.9, 34.94], [3.54, 5.74, 34.94], [1.89, 5.74, 32.89], [0.33, 7.91, 32.89], [4.82, 7.83, 30.87], [3.51, 5.7, 30.81], [2.01, 5.7, 28.62], [0.38, 7.8, 28.9], [5.09, 8.22, 26.84], [3.73, 6.06, 26.61]], "relaxed_positions_A": [[0.01, 12.97, 6.57], [0.0, 3.24, 8.03], [1.5, 0.0, 7.64], [1.48, 2.03, 7.7], [1.48, 4.46, 7.71], [0.0, 0.0, 9.11], [0.0, 3.24, 9.83], [0.01, 12.97, 10.96], [1.48, 3.24, 11.18], [1.48, 5.19, 11.07], [1.48, 1.3, 11.07], [0.0, 3.24, 12.36], [0.0, 0.0, 13.06], [0.0, 3.24, 14.33], [1.48, 0.0, 14.33], [1.48, 1.97, 14.33], [1.48, 4.51, 14.33], [0.0, 0.0, 15.6], [0.0, 3.24, 16.31], [0.0, 0.0, 17.58], [1.48, 3.24, 17.58], [1.48, 5.22, 17.58], [1.48, 1.27, 17.58], [0.0, 3.24, 18.85], [0.0, 0.0, 19.55], [0.02, 3.24, 20.8], [1.5, 12.97, 20.79], [1.48, 1.95, 20.8], [1.48, 4.53, 20.78], [0.01, 12.91, 22.11], [0.13, 3.25, 22.78], [5.89, 12.99, 23.9], [1.47, 3.27, 24.28], [1.41, 5.26, 24.23], [1.42, 1.27, 24.22], [5.78, 3.3, 25.32], [0.01, 6.48, 6.57], [0.0, 9.73, 8.03], [1.5, 6.49, 7.64], [1.48, 8.51, 7.7], [1.48, 10.95, 7.71], [0.0, 6.49, 9.11], [0.0, 9.73, 9.83], [0.01, 6.49, 10.96], [1.48, 9.73, 11.18], [1.48, 11.67, 11.07], [1.48, 7.79, 11.07], [0.0, 9.73, 12.36], [0.0, 6.49, 13.06], [0.0, 9.73, 14.33], [1.48, 6.49, 14.33], [1.48, 8.46, 14.33], [1.48, 11.0, 14.33], [0.0, 6.49, 15.6], [0.0, 9.73, 16.31], [0.0, 6.49, 17.58], [1.48, 9.73, 17.58], [1.48, 11.71, 17.58], [1.48, 7.76, 17.58], [0.0, 9.73, 18.85], [0.0, 6.49, 19.55], [5.92, 9.74, 20.79], [1.51, 6.48, 20.77], [1.47, 8.47, 20.85], [1.48, 11.0, 20.84], [0.02, 6.54, 22.06], [5.92, 9.81, 22.95], [5.87, 6.47, 23.84], [1.36, 9.72, 24.32], [1.45, 11.74, 24.37], [1.49, 7.73, 24.21], [5.86, 9.37, 25.58], [2.97, 12.97, 6.57], [2.96, 3.24, 8.03], [4.45, 0.0, 7.64], [4.44, 2.03, 7.7], [4.44, 4.46, 7.71], [2.96, 0.0, 9.11], [2.96, 3.24, 9.83], [2.97, 12.97, 10.96], [4.44, 3.24, 11.18], [4.44, 5.19, 11.07], [4.44, 1.3, 11.07], [2.96, 3.24, 12.36], [2.96, 0.0, 13.06], [2.96, 3.24, 14.33], [4.44, 0.0, 14.33], [4.44, 1.97, 14.33], [4.44, 4.51, 14.33], [2.96, 0.0, 15.6], [2.96, 3.24, 16.31], [2.96, 0.0, 17.58], [4.44, 3.24, 17.58], [4.44, 5.22, 17.58], [4.44, 1.27, 17.58], [2.96, 3.24, 18.85], [2.96, 0.0, 19.55], [2.94, 3.24, 20.79], [4.42, 12.97, 20.78], [4.44, 1.96, 20.88], [4.44, 4.52, 20.86], [2.94, 12.96, 22.16], [2.83, 3.24, 22.78], [2.92, 0.04, 24.09], [4.43, 3.25, 23.73], [4.48, 5.22, 23.87], [4.47, 1.28, 23.98], [3.11, 3.39, 25.26], [2.97, 6.48, 6.57], [2.96, 9.73, 8.03], [4.45, 6.49, 7.64], [4.44, 8.51, 7.7], [4.44, 10.95, 7.71], [2.96, 6.49, 9.11], [2.96, 9.73, 9.83], [2.97, 6.49, 10.96], [4.44, 9.73, 11.18], [4.44, 11.67, 11.07], [4.44, 7.79, 11.07], [2.96, 9.73, 12.36], [2.96, 6.49, 13.06], [2.96, 9.73, 14.33], [4.44, 6.49, 14.33], [4.44, 8.46, 14.33], [4.44, 11.0, 14.33], [2.96, 6.49, 15.6], [2.96, 9.73, 16.31], [2.96, 6.49, 17.58], [4.44, 9.73, 17.58], [4.44, 11.71, 17.58], [4.44, 7.76, 17.58], [2.96, 9.73, 18.85], [2.96, 6.49, 19.55], [2.95, 9.72, 20.81], [4.42, 6.48, 20.77], [4.44, 8.47, 20.88], [4.42, 11.0, 20.87], [2.94, 6.49, 22.09], [2.9, 9.75, 22.92], [2.9, 6.47, 24.05], [4.36, 9.75, 24.01], [4.46, 11.75, 24.39], [4.43, 7.75, 24.16], [2.96, 9.78, 25.47], [1.45, 10.06, 48.84], [0.13, 12.22, 49.47], [4.84, 12.23, 47.32], [3.54, 10.06, 47.28], [1.87, 10.07, 45.2], [0.3, 12.23, 45.23], [4.85, 12.23, 43.17], [3.54, 10.06, 43.17], [1.88, 10.07, 41.12], [0.33, 12.24, 41.12], [4.85, 12.23, 39.08], [3.54, 10.06, 39.07], [1.88, 10.07, 37.03], [0.33, 12.24, 37.03], [4.85, 12.23, 34.98], [3.54, 10.06, 34.98], [1.88, 10.07, 32.93], [0.33, 12.24, 32.93], [4.78, 12.3, 30.97], [3.59, 10.06, 30.91], [1.65, 10.0, 29.15], [0.38, 12.25, 29.05], [4.5, 12.15, 27.5], [3.44, 9.96, 27.24], [1.45, 1.41, 48.84], [0.13, 3.57, 49.47], [4.84, 3.58, 47.32], [3.54, 1.41, 47.28], [1.87, 1.42, 45.2], [0.3, 3.58, 45.23], [4.85, 3.58, 43.17], [3.54, 1.41, 43.17], [1.88, 1.42, 41.12], [0.33, 3.58, 41.12], [4.85, 3.58, 39.08], [3.54, 1.41, 39.07], [1.88, 1.42, 37.03], [0.33, 3.58, 37.03], [4.85, 3.58, 34.98], [3.54, 1.41, 34.98], [1.88, 1.42, 32.93], [0.33, 3.58, 32.93], [4.92, 3.6, 30.82], [3.5, 1.48, 30.85], [1.83, 1.51, 28.76], [0.23, 3.63, 28.64], [4.5, 3.52, 26.54], [3.44, 1.1, 26.74], [1.45, 5.74, 48.84], [0.13, 7.9, 49.47], [4.84, 7.9, 47.32], [3.54, 5.74, 47.28], [1.87, 5.74, 45.2], [0.3, 7.91, 45.23], [4.85, 7.9, 43.17], [3.54, 5.74, 43.17], [1.88, 5.74, 41.12], [0.33, 7.91, 41.12], [4.85, 7.9, 39.08], [3.54, 5.74, 39.07], [1.88, 5.74, 37.03], [0.33, 7.91, 37.03], [4.85, 7.9, 34.98], [3.54, 5.74, 34.98], [1.88, 5.74, 32.93], [0.33, 7.91, 32.93], [4.81, 7.83, 30.9], [3.5, 5.7, 30.84], [2.01, 5.72, 28.63], [0.36, 7.8, 28.92], [5.11, 8.23, 26.81], [3.73, 6.06, 26.62]], "largest_force_eV_per_A": 0.069}, "notes_on_the_results": {"warnings": ["The slab of TiO₂ carries a field, by which its levels are put 0.39 eV lower at the interface than in its middle. The values are less sure for that.", "The joined cell has next to no gap in r²SCAN, so the offsets depend on how the states there are filled."]}, "run_times": ["structure search with the learned potential PET-MAD and D3 (216 atoms): 451 s on 16 vCPUs (AMD EPYC).", "r²SCAN+rVV10 potentials and edges of a bulk crystal in our DFT code, 2 runs (4 to 6 atoms): 4 s each on 16 vCPUs (AMD EPYC).", "HSE06 band edges of a bulk crystal in our DFT code, 2 runs (4 to 6 atoms): 6 to 7 s each on 16 vCPUs (AMD EPYC).", "r²SCAN+rVV10 relaxation of a slab in our DFT code, 5 runs (72 to 216 atoms): 52 to 2,050 s each on 16 vCPUs (AMD EPYC, Intel Xeon).", "r²SCAN+rVV10 single point of a slab in our DFT code, 5 runs (72 to 216 atoms): 38 to 959 s each on 16 vCPUs (AMD EPYC, Intel Xeon)."]}